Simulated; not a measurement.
{"material": "P6₃/mmc Co(0001) on Pnma SrCO₃(100)", "family": "metals on semiconductors and insulators", "design": {"substrate": "SrCO3", "film": "Co", "fit": 1}, "method": "One abrupt interface between two stoichiometric slabs in vacuum, at 0 K, with the film strained to the substrate. Indices are on the axes of each space group's standard setting. Each crystal was relaxed beforehand in r²SCAN+rVV10 in VASP. The learned potential PET-MAD ranked its faces and endings, and with D3 chose the arrangement, and but for magnetic metals and some other magnets set the film's thinning and inner displacements and each slab's far face, which DFT holds as they are. r²SCAN+rVV10 in our DFT code (PAW, 480 eV, dipole correction) relaxed up to 6 Å on each side of the interface, and the same atoms of each slab alone, for up to three pairs of endings. The values are those of the pair with the highest work of separation less the cost of its two cuts, which is the potential's less what the bare slabs gain in DFT. Band edges are those of the unstrained bulk crystals in HSE06, plus any spin–orbit shift from r²SCAN in VASP, lined up by the atoms' potentials in each slab's middle, and followed to the interface along any field there.", "check_against_measurements": {"summary": "The barriers were compared with published measurements on 249 pairs, whatever face was measured and with a pair's two barriers related by its measured gap, and were 0.45 eV off for electrons and 0.53 for holes (root mean square), with the largest misses on wide gaps. Their differences between two substrates under one metal beat predicting none, though for electrons only narrowly without the gaps of over 5 eV, but those between two metals on one substrate didn't: they were 0.44 eV off against 0.38, though 70% of those measured at 0.2 eV or more had the right sign. The works were compared with those of 62 pairs, mostly from liquid drops on ceramics or glass and then raised by 28% (the median by which the solid metals' calculated surface energies exceed their liquids' measured surface tensions), and were 0.76 J/m² too high on average, most of all on nitrides, SiC and diamond, and their differences were worse than predicting none (1.04 against 0.54 J/m²). The dipole is unchecked. Where two metals' barriers were calculated to differ by 0.65 eV or more, the measured difference was typically a third of that, so a ranking of metals is the calculation's, and may not hold in real contacts. The 25 electron barriers that were calculated at 0.6 eV or less, with 1.5 eV or more for holes, were 0.5 eV too low on average. About a fifth of the library was added after this comparison: most of its magnets, ordered alloys and semimetals, every crystal of over 24 atoms, and those with Pr, Nd or a noble gas. Eleven electron barriers with those metals, seven of them Cr's, were then 0.77 eV off, or 0.43 without Cr on BN, which was 2.2 eV too low. Three more were stopped unfinished.", "properties": {"electron barrier": {"bar": "missed, with an error in a change of substrate of 0.63 eV, against a bar of 0.40 and 1.31 for predicting no change", "least_change_taken_as_resolved": "0.65 eV"}, "hole barrier": {"bar": "missed, with an error in a change of substrate of 0.80 eV, against a bar of 0.40 and 1.71 for predicting no change", "least_change_taken_as_resolved": "0.8 eV"}}, "failed": {"a barrier's change between two metals on one substrate": "an error of 0.44 eV, against a bar of 0.40 and 0.38 for predicting no change", "work of separation": "an error in a change of 1.04 J/m², against a bar of 0.45 and 0.54 for predicting no change"}}, "known_limit": "Against measurements of liquid metals on crystals with a gap, this method's works of separation did worse than predicting no change. They are those of ideal, clean faces, and can be many times the measured ones, above all on diamond, SiC and nitrides.", "warnings": ["Nothing tests how far the two crystals would react in time, or whether this interface could be grown. Other faces, endings or oxygen contents can give very different values."], "substrate": {"formula": "SrCO3", "space_group": "Pnma", "lattice_lengths_A": [5.914, 5.107, 8.407], "face": "(100)", "cells_in_the_ending": 1, "outer_planes_before_relaxing": "CO₃, Sr₂ at 1.0 Å, CO₃ at 1.9 Å, CO₃ at 3.0 Å", "on_the_relaxed_bare_face": "each element's outermost atom lies at a depth of 0.0 Å for C, 0.0 Å for O and 0.8 Å for Sr", "hse06_gap_eV": 6.4, "r2scan_rvv10_gap_without_spin_orbit_coupling_eV": 5.05, "spin_orbit_coupling_included": true, "bare_ionisation_energy_eV": 7.28, "bare_electron_affinity_eV": 0.88}, "film": {"formula": "Co", "space_group": "P6_3/mmc", "lattice_lengths_A": [2.466, 2.466, 4.003], "face": "(0001)", "cells_in_the_ending": 1, "outer_planes_before_relaxing": "Co, Co at 2.0 Å", "note": "The lattice lengths are the unstrained crystal's, and the bare levels the strained film's.", "bare_work_function_eV": 5.01}, "fit": "8 cells of Co(0001) on 1 of SrCO₃(100), with [11-20] along [010], in 42.9 Å² and 118 atoms; the film is strained by +3.5% and −1.6% in the plane and −1.1% along its normal", "values": {"electron_barrier_eV": 2.71, "hole_barrier_eV": 3.7, "work_of_separation_J_per_m2": 0.83, "shortest_distance_across_A": 2.12, "interface_dipole_eV": 1.43}, "standard_errors": {}, "definitions": {"electron_barrier_eV": "The substrate's conduction edge less the Fermi level.", "hole_barrier_eV": "The Fermi level less the substrate's valence edge.", "work_of_separation_J_per_m2": "The energy to part the interface into two relaxed slabs, with the film still strained.", "shortest_distance_across_A": "The shortest distance between an atom of the substrate and one of the film.", "interface_dipole_eV": "How far joining raises the film's levels against the substrate's, from where a common vacuum level puts them."}, "search": ["the learned potential PET-MAD, with D3's dispersion, relaxed 32 placings, and has a work of separation of 0.97 J/m² for this one", "SrCO₃ ends, before relaxing and in one cell of its face, in CO₃, Sr₂ at 1.0 Å, CO₃ at 1.9 Å, CO₃ at 3.0 Å", "Co ends, before relaxing and in one cell of its face, in Co, Co at 2.0 Å", "the potential has no spin, and was given Ni in place of Co", "in the search, ferromagnetic Co kept its bulk's structure throughout"], "other_endings": [], "bonding": "shortest distance across 2.12 Å (Co–O, the film's atom first); contacts within 1.17 times their covalent radii and 0.7 Å of both atoms' shortest: Co–O 7.0 per nm² at 2.12–2.14 Å, Co–Sr 4.7 per nm² at 3.11–3.17 Å", "structure": {"cell_A": [[5.107, 0.0, 0.0], [0.0, 8.407, 0.0], [0.0, 0.0, 44.8]], "symbols": "C O O O Sr Sr O O O C C O O O Sr Sr O O O C C O O O Sr Sr O O O C C O O O Sr Sr O O O C C O O O Sr Sr O O O C C O O O Sr Sr O O O C C O O O Sr Sr O O O C Co Co Co Co Co Co Co Co Co Co Co Co Co Co Co Co Co Co Co Co Co Co Co Co Co Co Co Co Co Co Co Co Co Co Co Co Co Co Co Co Co Co Co Co Co Co Co Co", "substrate_atoms": 70, "positions_from_the_learned_potential_A": [[1.28, 2.13, 6.69], [0.17, 2.79, 6.73], [2.39, 2.79, 6.75], [1.28, 0.85, 6.68], [1.28, 4.83, 7.7], [3.83, 0.88, 7.53], [3.83, 5.0, 8.48], [4.94, 6.92, 8.4], [2.72, 6.92, 8.4], [3.83, 6.29, 8.45], [1.28, 2.18, 9.62], [0.16, 1.54, 9.6], [2.39, 1.54, 9.61], [1.28, 3.46, 9.72], [1.28, 7.73, 10.44], [3.83, 3.51, 10.59], [3.83, 7.68, 11.38], [4.94, 5.75, 11.46], [2.72, 5.75, 11.45], [3.83, 6.4, 11.45], [1.28, 2.03, 12.53], [0.16, 2.68, 12.54], [2.4, 2.68, 12.54], [1.28, 0.74, 12.6], [1.28, 4.91, 13.45], [3.83, 0.7, 13.53], [3.83, 4.94, 14.38], [4.95, 6.88, 14.44], [2.71, 6.88, 14.44], [3.83, 6.23, 14.44], [1.28, 2.18, 15.49], [0.16, 1.53, 15.49], [2.4, 1.53, 15.49], [1.28, 3.46, 15.55], [1.28, 7.7, 16.4], [3.83, 3.5, 16.48], [3.83, 7.67, 17.34], [4.95, 5.73, 17.4], [2.71, 5.73, 17.4], [3.83, 6.38, 17.4], [1.28, 2.03, 18.45], [0.16, 2.68, 18.45], [2.4, 2.68, 18.45], [1.28, 0.74, 18.51], [1.28, 4.91, 19.36], [3.83, 0.7, 19.44], [3.83, 4.94, 20.29], [4.95, 6.88, 20.35], [2.71, 6.88, 20.35], [3.83, 6.23, 20.35], [1.28, 2.17, 21.44], [0.16, 1.53, 21.45], [2.39, 1.52, 21.45], [1.28, 3.46, 21.5], [1.28, 7.71, 22.29], [3.83, 3.5, 22.36], [3.83, 7.66, 23.26], [4.94, 5.73, 23.31], [2.72, 5.73, 23.3], [3.83, 6.37, 23.31], [1.28, 2.03, 24.42], [0.17, 2.67, 24.41], [2.39, 2.67, 24.42], [1.28, 0.74, 24.49], [1.28, 4.87, 25.21], [3.83, 0.73, 25.28], [3.83, 4.94, 26.13], [4.95, 6.88, 26.16], [2.71, 6.88, 26.17], [3.83, 6.23, 26.19], [3.82, 3.41, 38.12], [5.1, 2.71, 36.14], [3.82, 3.41, 34.16], [5.1, 2.71, 32.18], [3.82, 3.41, 30.2], [5.1, 2.71, 28.22], [2.55, 5.51, 38.12], [3.82, 4.81, 36.14], [2.55, 5.51, 34.16], [3.82, 4.81, 32.18], [2.55, 5.51, 30.2], [3.82, 4.81, 28.22], [1.27, 3.41, 38.12], [2.55, 2.71, 36.14], [1.27, 3.41, 34.16], [2.55, 2.71, 32.18], [1.27, 3.41, 30.2], [2.55, 2.71, 28.22], [5.1, 5.51, 38.12], [1.27, 4.81, 36.14], [5.1, 5.51, 34.16], [1.27, 4.81, 32.18], [5.1, 5.51, 30.2], [1.27, 4.81, 28.22], [3.82, 7.61, 38.12], [5.1, 6.91, 36.14], [3.82, 7.61, 34.16], [5.1, 6.91, 32.18], [3.82, 7.61, 30.2], [5.1, 6.91, 28.22], [2.55, 1.31, 38.12], [3.82, 0.61, 36.14], [2.55, 1.31, 34.16], [3.82, 0.61, 32.18], [2.55, 1.31, 30.2], [3.82, 0.61, 28.22], [1.27, 7.61, 38.12], [2.55, 6.91, 36.14], [1.27, 7.61, 34.16], [2.55, 6.91, 32.18], [1.27, 7.61, 30.2], [2.55, 6.91, 28.22], [5.1, 1.31, 38.12], [1.27, 0.61, 36.14], [5.1, 1.31, 34.16], [1.27, 0.61, 32.18], [5.1, 1.31, 30.2], [1.27, 0.61, 28.22]], "relaxed_positions_A": [[1.28, 2.13, 6.69], [0.17, 2.79, 6.73], [2.39, 2.79, 6.75], [1.28, 0.85, 6.68], [1.28, 4.83, 7.7], [3.83, 0.88, 7.53], [3.83, 5.0, 8.48], [4.94, 6.92, 8.4], [2.72, 6.92, 8.4], [3.83, 6.29, 8.45], [1.28, 2.18, 9.62], [0.16, 1.54, 9.6], [2.39, 1.54, 9.61], [1.28, 3.46, 9.72], [1.28, 7.73, 10.44], [3.83, 3.51, 10.59], [3.83, 7.68, 11.38], [4.94, 5.75, 11.46], [2.72, 5.75, 11.45], [3.83, 6.4, 11.45], [1.28, 2.03, 12.53], [0.16, 2.68, 12.54], [2.4, 2.68, 12.54], [1.28, 0.74, 12.6], [1.28, 4.91, 13.45], [3.83, 0.7, 13.53], [3.83, 4.94, 14.38], [4.95, 6.88, 14.44], [2.71, 6.88, 14.44], [3.83, 6.23, 14.44], [1.28, 2.18, 15.49], [0.16, 1.53, 15.49], [2.4, 1.53, 15.49], [1.28, 3.46, 15.55], [1.28, 7.7, 16.4], [3.83, 3.5, 16.48], [3.83, 7.67, 17.34], [4.95, 5.73, 17.4], [2.71, 5.73, 17.4], [3.83, 6.38, 17.4], [1.28, 2.03, 18.45], [0.16, 2.68, 18.45], [2.4, 2.68, 18.45], [1.28, 0.74, 18.51], [1.28, 4.91, 19.36], [3.83, 0.7, 19.44], [3.83, 4.94, 20.29], [4.95, 6.88, 20.35], [2.71, 6.88, 20.35], [3.83, 6.23, 20.35], [1.28, 2.17, 21.41], [0.16, 1.52, 21.41], [2.39, 1.52, 21.41], [1.28, 3.46, 21.46], [1.28, 7.7, 22.31], [3.83, 3.5, 22.39], [3.83, 7.66, 23.21], [4.94, 5.72, 23.26], [2.72, 5.72, 23.26], [3.83, 6.37, 23.26], [1.28, 2.03, 24.37], [0.16, 2.68, 24.36], [2.39, 2.68, 24.36], [1.28, 0.75, 24.43], [1.28, 4.89, 25.23], [3.83, 0.71, 25.28], [3.83, 4.94, 26.05], [4.95, 6.89, 26.07], [2.71, 6.89, 26.07], [3.83, 6.24, 26.13], [3.83, 3.41, 38.15], [5.1, 2.71, 36.17], [3.83, 3.41, 34.19], [5.1, 2.78, 32.24], [3.83, 3.36, 30.18], [5.12, 2.68, 28.28], [2.55, 5.51, 38.15], [3.83, 4.81, 36.17], [2.55, 5.51, 34.19], [3.83, 4.88, 32.23], [2.58, 5.46, 30.17], [3.83, 4.74, 28.17], [1.27, 3.41, 38.15], [2.55, 2.71, 36.17], [1.27, 3.41, 34.19], [2.55, 2.78, 32.24], [1.27, 3.33, 30.24], [2.54, 2.69, 28.28], [5.1, 5.51, 38.15], [1.27, 4.81, 36.17], [5.1, 5.51, 34.19], [1.27, 4.89, 32.22], [5.07, 5.46, 30.17], [1.27, 4.76, 28.39], [3.83, 7.61, 38.15], [5.1, 6.91, 36.17], [3.83, 7.61, 34.19], [5.1, 6.98, 32.23], [3.83, 7.54, 30.18], [5.12, 6.94, 28.21], [2.55, 1.31, 38.15], [3.83, 0.61, 36.17], [2.55, 1.31, 34.19], [3.83, 0.67, 32.25], [2.54, 1.24, 30.25], [3.83, 0.66, 28.39], [1.27, 7.61, 38.15], [2.55, 6.91, 36.17], [1.27, 7.61, 34.19], [2.55, 6.98, 32.23], [1.27, 7.53, 30.17], [2.53, 6.94, 28.21], [5.1, 1.31, 38.15], [1.27, 0.61, 36.17], [5.1, 1.31, 34.19], [1.27, 0.67, 32.25], [5.11, 1.24, 30.25], [1.27, 0.64, 28.31]], "largest_force_eV_per_A": 0.095}, "run_times": ["structure search with the learned potential PET-MAD and D3 (118 atoms): 374 s on 16 vCPUs (AMD EPYC).", "r²SCAN+rVV10 potentials and edges of a bulk crystal in our DFT code (20 atoms): 7 s on 16 vCPUs (AMD EPYC).", "HSE06 band edges of a bulk crystal in our DFT code (20 atoms): 9 s on 16 vCPUs (AMD EPYC).", "r²SCAN+rVV10 relaxation of a slab in our DFT code, 3 runs (48 to 118 atoms): 74 to 1,554 s each on 16 vCPUs (AMD EPYC).", "r²SCAN+rVV10 single point of a slab in our DFT code, 3 runs (48 to 118 atoms): 55 to 1,042 s each on 16 vCPUs (AMD EPYC, Intel Xeon)."]}